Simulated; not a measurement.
{"formula": "TiMn4Pd15", "space_group": "P4/mmm", "property": "orbital make-up of the electronic states", "method": {"name": "r²SCAN, with Löwdin's projections of the states", "program": "our DFT code", "known_error": "In our tests on 61 crystals, our DFT code and VASP agreed within 0.05 eV on a centre and 1 point on a share nine times in ten, but another choice of orbitals often changes a share by 10 to 60% of itself, and typically moves a centre by 0.1 eV, or by 0.3 for an early metal's d and 0.7 for a metal's p."}, "notes": ["Our DFT code projects the states on free atoms' orbitals, made orthogonal by Löwdin's method, and our own script averages over energy, so counts and shares are approximate.", "A shell's centre is the mean energy of the middle 80% of its filled states, over all its element's atoms, and its marks are the means around their 10% and 90% points. Its count includes its share of the bonds, so a formally empty shell has one too.", "Energies are from the Fermi level, and states are counted down to −12 eV, or −17 for Ti 3d. A shell may have gaps between its marks, so its centre is a mean and needn't be a level. Weight in a distant band can pull a mark far out, and the centre too.", "Densities of states are of both spins, and are converged to about 5%, except beside narrow peaks and in dips. Those at the Fermi level are averaged over about 0.1 eV, so beside a steep edge they take in its tail.", "The rest of the states lies in shells that aren't named, such as most elements' outer s, or in no orbital, as between the atoms. Most metals' empty p shells aren't projected on, so their neighbours' counts and shares take in part of that weight.", "The remaining notes are on the crystal's structure and ground state.", "r²SCAN can give a metal moments that are too large, or that the real one lacks, and can choose the wrong order."], "values": {"filled_shells": {"Ti 3d": {"electrons_per_atom": 2.6, "centre_eV": -2.58, "lower_mark_eV": -4.9, "upper_mark_eV": -0.4}, "Mn 3d": {"electrons_per_atom": 5.4, "centre_eV": -2.97, "lower_mark_eV": -4.7, "upper_mark_eV": -1.1}, "Pd 4d": {"electrons_per_atom": 9.4, "centre_eV": -2.78, "lower_mark_eV": -4.7, "upper_mark_eV": -0.8}}, "states_at_the_fermi_level_per_eV_per_atom": 0.68, "mean_states_per_eV_per_atom_in_ranges_from_the_fermi_level": {"−1.5 to 0 eV": 1.29, "−0.3 to 0 eV": 0.94, "0 to 0.3 eV": 0.55, "0 to 1.5 eV": 0.44}, "shares_at_the_fermi_level_percent": {"Pd 4d": 74, "Mn 3d": 5, "Ti 3d": 5, "the rest": 16}, "states_at_the_fermi_level_per_eV_per_atom_of_its_element": {"Ti 3d": 0.64, "Mn 3d": 0.18, "Pd 4d": 0.67}}, "structure": {"cell": {"a": 3.902, "c": 19.489}, "sites": [["Ti", "1a", 0, 0, 0], ["Mn", "2g", 0, 0, 0.2006], ["Mn", "2g", 0, 0, 0.3994], ["Pd", "1c", 0.5, 0.5, 0], ["Pd", "2e", 0, 0.5, 0.5], ["Pd", "2h", 0.5, 0.5, 0.1989], ["Pd", "2h", 0.5, 0.5, 0.4002], ["Pd", "4i", 0, 0.5, 0.0979], ["Pd", "4i", 0, 0.5, 0.2999]], "relaxed_in": "r²SCAN", "starting_structure": "a guess, made by putting other elements into another crystal's structure, and relaxing or resizing it with learned potentials"}, "ground_state": {"method": "r²SCAN", "program": "our DFT code", "energy_above_hull_meV_per_atom": 3, "magnetic_order": "antiferromagnetic"}, "notes_on_the_results": {"notes": ["Within 1.5 eV of the Fermi level the density of states, per eV and atom and averaged over about 0.1 eV, is highest (1.92) at the lower end of that range. Within 1.5 eV of the Fermi level it is lowest (0.24) at +0.55 eV."]}, "run_times": {"this_property": ["Our DFT code, r²SCAN single point with density of states (20 atoms, 243 k-points, 1,156-point k-mesh for the density of states, spin-polarised): 2.9 min on 16 vCPUs (AMD EPYC)."]}}